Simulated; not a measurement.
{"title": "Sn dissolved in Ti₂AlN", "series": ["Guests in Ti₂AlN, between the sites", "Guests in Ti₂AlN, on the Al site", "Guests in Ti₂AlN, on the N site", "Guests in Ti₂AlN, on the Ti site", "Sn in conducting nitrides, between the sites", "Sn in conducting nitrides, on a metal's site", "Sn in conducting nitrides, on a non-metal's site"], "method": "Plane-wave PAW DFT in our DFT code, in a neutral periodic cell of the ideal crystal, of fixed size, at 0 K, with no zero-point energy or spin–orbit coupling. The learned potential PET-OMat-S 1.0 proposed starting structures, and gives none of the values. r²SCAN relaxed them with quicker settings: a 2×2×2 k-mesh, a smearing of 0.2 eV, coarser grids, larger cores for a host's late metals, and plane waves that fade out around 390 eV. r²SCAN's energies are single points at those structures, on a 6×6×5 mesh (interpolated from a coarser one) with that cutoff at 510 eV and a search for lower electronic and magnetic states, and are extrapolated from a smearing of 0.1 eV to none. PBEsol, RPBE and optB86b-vdW gave single points on the coarse mesh, with spin only where r²SCAN has moments and with those structures stretched to each one's own lattice, and take r²SCAN's correction for the mesh.", "definitions": "A solution energy is that of putting one guest atom in the crystal, and is positive where that costs energy. The guest comes from white (β) Sn. A removed host atom joins its own pure element (hexagonal close-packed Ti; face-centred cubic Al; N₂ gas), so energies for different sites aren't for one equilibrium. A relaxation volume is by how much the defect would swell the crystal at a fixed shape (which the bulk modulus also assumes), from the cell's pressure. The strain energy is roughly what that swelling would take off the solution energy, and hasn't been taken off.", "known_errors": "These solution energies haven't been checked against measurements. In tests, a final mesh 1.6 times as dense moved 9 solution energies by 0.03 eV on average (0.9% of their size, and 0.06 eV at most). Cells of twice the size moved 15 solution energies by 0.05 eV on average (1.4% of their size, and 0.19 eV at most). VASP in our DFT code's place moved 9 solution energies by 0.01 eV on average (0.3% of their size, and 0.03 eV at most).", "host": {"name": "Ti₂AlN", "structure": "layered MAX phase", "space_group": "P6_3/mmc (194)", "r²SCAN lattice constants, Å": [2.977, 2.977, 13.621], "r²SCAN bulk modulus, GPa": 167, "supercell": "128 sites, at least 11.91 Å from their images", "formation energy, eV per atom": {"r²SCAN": -1.3, "PBEsol": -1.29, "RPBE": -1.07, "optB86b-vdW": -1.28}, "r²SCAN mean Bader charges, e": {"Ti": 1.36, "Al": -0.84, "N": -1.88}}, "sites": {"on the Ti site": {"solution energy, eV": {"against pure Ti": {"r²SCAN": 3.99, "PBEsol": 3.97, "RPBE": 3.76, "optB86b-vdW": 3.92}}, "agreement": "r²SCAN, PBEsol, RPBE and optB86b-vdW put it from 3.76 to 3.99 eV, a spread of 6% of r²SCAN's value.", "in r²SCAN": {"guest's nearest atoms' distances, Å": {"Al": [2.63, 2.64, 2.64], "N": [2.76, 2.76, 2.76], "Ti": [3.06, 3.06, 3.06, 3.06, 3.06, 3.06]}, "guest's Bader charge, e": -1.14, "guest's Bader volume, Å³": 26.3, "guest's moment, μB": 0.0, "relaxation volume, Å³": 8.2, "those distances in the perfect crystal, Å": {"N": [2.08, 2.08, 2.08]}, "guest's distance from the site, Å": 0.83, "largest move of a host atom, Å": 0.44, "strain energy of the fixed cell, eV": 0.02, "atoms around the guest (x y z from it, Å)": "Al 1.85 1.07 -1.54; Al -1.85 1.07 -1.54; Al 0.00 -2.14 -1.54; N -1.53 -0.88 2.11; N 0.00 1.77 2.11; N 1.53 -0.89 2.11; Ti -2.93 -0.02 0.86; Ti -1.48 -2.53 0.86; Ti 1.46 2.55 0.87; Ti 2.94 -0.01 0.87; Ti -1.45 2.55 0.86; Ti 1.48 -2.53 0.86"}}, "on the Al site": {"solution energy, eV": {"against pure Al": {"r²SCAN": 0.04, "PBEsol": -0.06, "RPBE": 0.13, "optB86b-vdW": 0.04}}, "agreement": "r²SCAN, PBEsol, RPBE and optB86b-vdW put it from -0.06 to 0.13 eV, and differ on its sign.", "in r²SCAN": {"guest's nearest atoms' distances, Å": {"Ti": [2.84, 2.84, 2.85, 2.85, 2.85, 2.85], "Al": [3.06, 3.06, 3.06, 3.06, 3.06, 3.06]}, "guest's Bader charge, e": -1.41, "guest's Bader volume, Å³": 27.2, "guest's moment, μB": 0.0, "relaxation volume, Å³": 3.9, "those distances in the perfect crystal, Å": {"Ti": [2.82, 2.82, 2.82, 2.82, 2.82, 2.82], "Al": [2.98, 2.98, 2.98, 2.98, 2.98, 2.98]}, "guest's distance from the site, Å": 0.0, "largest move of a host atom, Å": 0.08, "strain energy of the fixed cell, eV": 0.0, "atoms around the guest (x y z from it, Å)": "Ti -1.50 -0.87 -2.25; Ti -1.50 -0.87 2.25; Ti 1.51 -0.87 2.25; Ti 0.00 1.74 2.25; Ti 0.01 1.74 -2.25; Ti 1.51 -0.87 -2.25; Al -3.06 0.01 0.00; Al -1.52 -2.65 0.00; Al -1.53 2.64 0.00; Al 1.52 -2.65 0.00; Al 1.53 2.64 0.00; Al 3.06 0.01 0.00"}}, "on the N site": {"solution energy, eV": {"against pure N": {"r²SCAN": 10.42, "PBEsol": 10.18, "RPBE": 9.32, "optB86b-vdW": 10.06}}, "agreement": "r²SCAN, PBEsol, RPBE and optB86b-vdW put it from 9.32 to 10.42 eV, a spread of 11% of r²SCAN's value.", "in r²SCAN": {"guest's nearest atoms' distances, Å": {"Ti": [2.42, 2.42, 2.42, 2.42, 2.42, 2.42], "N": [3.04, 3.04, 3.04, 3.04, 3.04, 3.04]}, "guest's Bader charge, e": -1.1, "guest's Bader volume, Å³": 21.4, "guest's moment, μB": 0.0, "relaxation volume, Å³": 28.6, "those distances in the perfect crystal, Å": {"Ti": [2.08, 2.08, 2.08, 2.08, 2.08, 2.08]}, "guest's distance from the site, Å": 0.0, "largest move of a host atom, Å": 0.35, "strain energy of the fixed cell, eV": 0.25, "atoms around the guest (x y z from it, Å)": "Ti 1.75 -1.02 1.32; Ti 0.00 2.03 1.32; Ti 0.00 -2.03 -1.32; Ti -1.75 1.01 -1.32; Ti -1.76 -1.02 1.32; Ti 1.76 1.01 -1.32; N 1.52 2.63 0.00; N -1.52 2.63 0.00; N 3.04 0.00 0.00; N -3.04 0.00 0.00; N -1.52 -2.64 0.00; N 1.52 -2.64 0.00"}}, "added, as an interstitial": {"solution energy, eV": {"r²SCAN": 2.16, "PBEsol": 2.2, "RPBE": 2.25, "optB86b-vdW": 2.17}, "agreement": "r²SCAN, PBEsol, RPBE and optB86b-vdW put it from 2.16 to 2.25 eV, a spread of 4% of r²SCAN's value.", "in r²SCAN": {"form": "The guest is on a site of Al, 0.02 Å from its centre. Empty or shared site: Al (3.0 Å from the guest). An atom of Al (3.3 Å from the guest) lies off the sites, 2.32 Å from an atom of Al. An atom of Al (3.5 Å from the guest) lies off the sites, 2.32 Å from an atom of Al.", "guest's nearest atoms' distances, Å": {"Ti": [2.82, 2.82, 2.85, 2.85, 2.86, 2.86], "Al": [3.03, 3.04, 3.06, 3.08, 3.27, 3.35, 3.45]}, "guest's moment, μB": 0.0, "relaxation volume, Å³": 16.1, "atoms around the guest (x y z from it, Å)": "Ti 1.49 0.85 -2.23; Ti 1.49 0.85 2.23; Ti -1.52 0.86 2.25; Ti -1.52 0.86 -2.25; Ti -0.01 -1.76 -2.25; Ti -0.01 -1.76 2.25; Al -1.52 -2.62 0.00; Al -3.04 -0.02 0.00; Al -1.54 2.64 0.00; Al 1.50 -2.68 0.00; Al 2.82 1.66 0.00; Al 3.29 -0.62 0.00; Al 1.15 3.26 0.00", "strain energy of the fixed cell, eV": 0.08}}}, "run_times": ["r²SCAN relaxation of the perfect supercell, in our DFT code (128 atoms): 70 s on 16 vCPUs (AMD EPYC).", "r²SCAN single points at the full cutoff, on the fine mesh with a search for lower electronic states, and on the coarse mesh, in our DFT code (128 atoms): 373 s on 32 vCPUs (AMD EPYC).", "single points in PBEsol, RPBE, optB86b-vdW, in our DFT code (128 atoms): 147 s on 8 vCPUs (AMD EPYC).", "relaxations of a reference crystal or molecule in each functional, in our DFT code, 10 runs (1 to 8 atoms): 6 to 39 s each on 8 vCPUs (AMD EPYC, Intel Xeon).", "a search for single sites' forms with the learned potential PET-OMat-S 1.0, which only proposes structures, 3 runs (128 atoms): 106 to 128 s each on 4 vCPUs (AMD EPYC, Intel Xeon).", "r²SCAN relaxations of one site, in our DFT code, 3 runs (128 atoms): 62 to 107 s each on 8 vCPUs (AMD EPYC).", "r²SCAN single points at the full cutoff, on the fine mesh with a search for lower electronic states, and on the coarse mesh, in our DFT code, 7 runs (128 to 129 atoms): 36 to 108 s each on one H100.", "single points in PBEsol, RPBE, optB86b-vdW, in our DFT code, 4 runs (128 to 129 atoms): 11 to 43 s each on one H100.", "a search for forms and paths with the learned potential PET-OMat-S 1.0, which only proposes structures (129 atoms): 2,845 s on 8 vCPUs (AMD EPYC).", "a stretch of the search for the lowest path, which is many r²SCAN relaxations and elastic bands, in our DFT code (129 atoms): 652 s on one H100."]}